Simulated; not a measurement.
{"material": "P4/mmm NbIr(110) on F-43m GaSb(100)", "family": "metals on semiconductors and insulators", "design": {"substrate": "GaSb", "film": "NbIr", "fit": 1}, "method": "One abrupt interface between two stoichiometric slabs in vacuum, at 0 K, with the film strained to the substrate. Indices are on the axes of each space group's standard setting. Each crystal was relaxed beforehand in r²SCAN+rVV10 in VASP. The learned potential PET-MAD ranked its faces and endings, and with D3 chose the arrangement, and but for magnetic metals and some other magnets set the film's thinning and inner displacements and each slab's far face, which DFT holds as they are. r²SCAN+rVV10 in our DFT code (PAW, 480 eV, dipole correction) relaxed up to 6 Å on each side of the interface, and the same atoms of each slab alone, for up to three pairs of endings. The values are those of the pair with the highest work of separation less the cost of its two cuts, which is the potential's less what the bare slabs gain in DFT. That pair's bare substrate is then looked up in a table, made once beforehand, of the slabs that this library's calculations relaxed for the same cut of that face. The lowest in the same cell and on the same k-mesh is taken, unless one on another mesh, or in a smaller cell that tiles this one, is clearly lower. Any with more paired anions is passed over. The table's slab is run as it stands, in this cell and on this k-mesh, and here it's 0.21 J/m² lower than the search's own. So the work of separation, the substrate's bare levels and the dipole are that slab's. The bare film is the search's own, and may not be its lowest. The field that carries the joined cell's band edges to the interface is still fitted with the search's own slab. Band edges are those of the unstrained bulk crystals in HSE06, plus any spin–orbit shift, lined up by the atoms' potentials in each slab's middle, and followed to the interface along any field there. The spin–orbit shifts of GaSb are from r²SCAN in VASP.", "check_against_measurements": {"summary": "The barriers were compared with published measurements on 249 pairs, whatever face was measured and with a pair's two barriers related by its measured gap, and were 0.45 eV off for electrons and 0.53 for holes (root mean square), with the largest misses on wide gaps. Their differences between two substrates under one metal beat predicting none, though for electrons only narrowly without the gaps of over 5 eV, but those between two metals on one substrate didn't: they were 0.44 eV off against 0.38, though 70% of those measured at 0.2 eV or more had the right sign. The works were compared with those of 62 pairs, mostly from liquid drops on ceramics or glass and then raised by 28% (the median by which the solid metals' calculated surface energies exceed their liquids' measured surface tensions), and were 0.76 J/m² too high on average, most of all on nitrides, SiC and diamond, and their differences were worse than predicting none (1.04 against 0.54 J/m²). The dipole is unchecked. Where two metals' barriers were calculated to differ by 0.65 eV or more, the measured difference was typically a third of that, so a ranking of metals is the calculation's, and may not hold in real contacts. The 25 electron barriers that were calculated at 0.6 eV or less, with 1.5 eV or more for holes, were 0.5 eV too low on average. About a fifth of the library was added after this comparison: most of its magnets, ordered alloys and semimetals, every crystal of over 24 atoms, and those with Pr, Nd or a noble gas. Eleven electron barriers with those metals, seven of them Cr's, were then 0.77 eV off, or 0.43 without Cr on BN, which was 2.2 eV too low. Three more were stopped unfinished.", "properties": {"electron barrier": {"bar": "missed, with an error in a change of substrate of 0.63 eV, against a bar of 0.40 and 1.31 for predicting no change", "least_change_taken_as_resolved": "0.65 eV"}, "hole barrier": {"bar": "missed, with an error in a change of substrate of 0.80 eV, against a bar of 0.40 and 1.71 for predicting no change", "least_change_taken_as_resolved": "0.8 eV"}}, "failed": {"a barrier's change between two metals on one substrate": "an error of 0.44 eV, against a bar of 0.40 and 0.38 for predicting no change", "work of separation": "an error in a change of 1.04 J/m², against a bar of 0.45 and 0.54 for predicting no change"}}, "known_limit": "Against measurements of liquid metals on crystals with a gap, this method's works of separation did worse than predicting no change. They are those of ideal, clean faces, and can be many times the measured ones, above all on diamond, SiC and nitrides. Our DFT code often warns that a k-mesh, which is shifted off Γ, lacks the crystal's symmetry. For 107 bulk crystals with that warning, the HSE06 gaps were within 0.1 eV of VASP's. Its effect on the slabs is untested.", "warnings": ["Nothing tests how far the two crystals would react in time, or whether this interface could be grown. Other faces, endings or oxygen contents can give very different values."], "caution": "Some of these results are doubtful; see the notes after them.", "substrate": {"formula": "GaSb", "space_group": "F-43m", "lattice_lengths_A": [6.11, 6.11, 6.11], "face": "(100)", "cells_in_the_ending": 2, "outer_planes_before_relaxing": "Sb, Ga₂ at 1.5 Å", "on_the_relaxed_bare_face": "each element's outermost atom lies at a depth of 0.0 Å for Sb and 0.8 Å for Ga", "hse06_gap_eV": 0.61, "r2scan_rvv10_gap_without_spin_orbit_coupling_eV": 0.49, "spin_orbit_coupling_included": true, "bare_ionisation_energy_eV": 4.49, "bare_electron_affinity_eV": 3.87}, "film": {"formula": "NbIr", "space_group": "P4/mmm", "lattice_lengths_A": [2.853, 2.853, 3.857], "face": "(110)", "cells_in_the_ending": 1, "outer_planes_before_relaxing": "NbIr, NbIr at 2.0 Å", "on_the_relaxed_bare_face": "each element's outermost atom lies at a depth of 0.0 Å for Nb and 0.2 Å for Ir", "note": "The lattice lengths are the unstrained crystal's, and the bare levels the strained film's.", "bare_work_function_eV": 4.64}, "fit": "5 cells of NbIr(110) on 4 of GaSb(100), with [2-21] along [01-1], in 74.7 Å² and 124 atoms; the film is strained by +0.2% and −4.2% in the plane and +3.1% along its normal", "values": {"electron_barrier_eV": 0.6, "hole_barrier_eV": 0.01, "work_of_separation_J_per_m2": null, "shortest_distance_across_A": 2.57, "interface_dipole_eV": 0.17}, "standard_errors": {"electron_barrier_eV": 0.02, "hole_barrier_eV": 0.02, "work_of_separation_J_per_m2": null, "shortest_distance_across_A": 0.01, "interface_dipole_eV": 0.09}, "definitions": {"electron_barrier_eV": "The substrate's conduction edge less the Fermi level.", "hole_barrier_eV": "The Fermi level less the substrate's valence edge.", "work_of_separation_J_per_m2": "The energy to part the interface into two relaxed slabs, with the film still strained.", "shortest_distance_across_A": "The shortest distance between an atom of the substrate and one of the film.", "interface_dipole_eV": "How far joining raises the film's levels against the substrate's, from where a common vacuum level puts them.", "standard_errors": "Rough allowances for tied endings or joined cells, a field in a slab, charge in r²SCAN's bands or a semimetal's gap on the k-mesh. They aren't statistical, and leave out the method's own error."}, "search": ["GaSb(100) is made neutral by a partly filled outer plane, and ends, before relaxing and in 2 cells of its face, in Sb, Ga₂ at 1.5 Å", "NbIr ends, before relaxing and in one cell of its face, in NbIr, NbIr at 2.0 Å", "NbIr's (110) is (100) on the fcc-like axes that are often used for it"], "other_endings": null, "bonding": "shortest distance across 2.57 Å (Ir–Ga, the film's atom first); contacts within 1.17 times their covalent radii and 0.7 Å of both atoms' shortest: Ir–Ga 5.4 per nm² at 2.57–2.69 Å, Nb–Ga 8.0 per nm² at 2.66–3.15 Å, Ir–Sb 5.4 per nm² at 2.68–2.70 Å, Nb–Sb 5.4 per nm² at 2.85–2.86 Å", "structure": {"cell_A": [[0.0, 8.64, 0.0], [-8.64, 0.0, 0.0], [0.0, 0.0, 50.4]], "symbols": "Sb Ga Ga Sb Sb Ga Ga Sb Sb Ga Ga Sb Sb Ga Ga Sb Sb Ga Ga Sb Sb Ga Ga Sb Sb Ga Ga Sb Sb Ga Ga Sb Sb Ga Ga Sb Sb Ga Ga Sb Sb Ga Ga Sb Sb Ga Ga Sb Sb Ga Ga Sb Sb Ga Ga Sb Sb Ga Ga Sb Sb Ga Ga Sb Nb Ir Nb Ir Nb Ir Nb Ir Nb Ir Nb Ir Nb Ir Nb Ir Nb Ir Nb Ir Nb Ir Nb Ir Nb Ir Nb Ir Nb Ir Nb Ir Nb Ir Nb Ir Nb Ir Nb Ir Nb Ir Nb Ir Nb Ir Nb Ir Nb Ir Nb Ir Nb Ir Nb Ir Nb Ir Nb Ir", "substrate_atoms": 64, "positions_from_the_learned_potential_A": [[-6.57, 4.32, 7.21], [-2.16, 7.05, 9.19], [-2.15, 1.58, 9.2], [-8.64, 2.16, 10.62], [-8.64, 6.49, 10.61], [-8.62, 0.0, 12.17], [-0.02, 4.33, 12.16], [-6.48, 4.32, 13.7], [-2.16, 4.32, 13.7], [-6.48, 2.16, 15.22], [-6.48, 6.48, 15.22], [-0.0, 2.16, 16.75], [-0.0, 6.48, 16.75], [-4.32, 4.32, 18.28], [0.0, 4.32, 18.28], [-6.48, 4.32, 19.81], [-2.16, 4.32, 19.81], [-6.48, 2.16, 21.33], [-2.16, 2.16, 21.33], [0.0, 2.16, 22.86], [-0.0, 6.48, 22.86], [-4.32, 4.32, 24.39], [0.0, 4.32, 24.39], [-6.48, 4.32, 25.92], [-2.16, 4.32, 25.92], [-2.23, 6.44, 27.42], [-2.09, 2.2, 27.42], [-8.63, 2.31, 29.04], [-0.06, 6.56, 28.95], [-0.74, 0.13, 30.43], [-7.87, 4.55, 30.6], [-2.16, 4.32, 30.63], [-2.25, 0.0, 7.21], [-6.48, 2.73, 9.19], [-6.47, 5.9, 9.2], [-4.32, 6.48, 10.62], [-4.32, 2.17, 10.61], [-4.3, 4.32, 12.17], [-4.34, 0.01, 12.16], [-2.16, 0.0, 13.7], [-6.48, 0.0, 13.7], [-2.16, 6.48, 15.22], [-2.16, 2.16, 15.22], [-4.32, 6.48, 16.75], [-4.32, 2.16, 16.75], [0.0, 0.0, 18.28], [-4.32, 0.0, 18.28], [-2.16, 8.64, 19.81], [-6.48, 0.0, 19.81], [-2.16, 6.48, 21.33], [-6.48, 6.48, 21.33], [-4.32, 6.48, 22.86], [-4.32, 2.16, 22.86], [0.0, 0.0, 24.39], [-4.32, 0.0, 24.39], [-2.16, 0.0, 25.92], [-6.48, 0.0, 25.92], [-6.46, 2.11, 27.45], [-6.5, 6.53, 27.46], [-4.33, 6.31, 29.04], [-4.26, 2.06, 28.94], [-5.09, 4.04, 30.6], [-3.59, 8.49, 30.44], [-6.48, 0.0, 30.83], [-5.61, 2.59, 43.19], [-8.21, 3.46, 43.06], [-6.48, 4.32, 41.06], [-7.35, 1.73, 41.06], [-5.62, 2.59, 38.98], [-8.21, 3.46, 38.98], [-6.48, 4.32, 36.85], [-7.34, 1.72, 36.89], [-5.54, 2.6, 34.83], [-8.26, 3.4, 34.8], [-6.48, 4.32, 32.84], [-7.24, 1.68, 32.82], [-3.88, 7.78, 43.19], [-6.48, 0.0, 43.06], [-4.75, 0.87, 41.06], [-5.62, 6.91, 41.06], [-3.89, 7.78, 38.98], [-6.48, 0.0, 38.98], [-4.74, 0.89, 36.88], [-5.63, 6.92, 36.89], [-3.95, 7.93, 34.78], [-6.48, 8.64, 34.8], [-4.59, 1.26, 32.61], [-5.72, 6.96, 32.82], [-2.15, 4.32, 43.19], [-4.75, 5.19, 43.06], [-3.02, 6.05, 41.06], [-3.89, 3.46, 41.06], [-2.16, 4.32, 38.98], [-4.75, 5.18, 38.98], [-3.07, 6.12, 36.95], [-3.85, 3.47, 36.9], [-2.16, 4.32, 34.94], [-4.7, 5.25, 34.79], [-3.27, 6.27, 32.57], [-3.61, 3.63, 32.77], [-0.43, 0.86, 43.19], [-3.02, 1.73, 43.06], [-1.29, 2.59, 41.06], [-2.16, 8.64, 41.06], [-0.43, 0.87, 38.98], [-3.02, 1.73, 38.98], [-1.25, 2.53, 36.95], [-2.16, 8.64, 36.86], [-0.36, 0.71, 34.78], [-2.85, 1.76, 34.72], [-1.04, 2.36, 32.56], [-2.16, 8.64, 32.55], [-7.34, 6.05, 43.19], [-1.3, 6.91, 43.06], [-8.21, 7.78, 41.06], [-0.43, 5.18, 41.06], [-7.34, 6.05, 38.98], [-1.3, 6.91, 38.98], [-8.22, 7.75, 36.88], [-0.47, 5.17, 36.9], [-7.42, 6.04, 34.83], [-1.47, 6.88, 34.72], [-8.37, 7.37, 32.61], [-0.7, 5.01, 32.77]], "relaxed_positions_A": [[-6.57, 4.32, 7.21], [-2.16, 7.05, 9.19], [-2.15, 1.58, 9.2], [-8.64, 2.16, 10.62], [-8.64, 6.49, 10.61], [-8.62, 0.0, 12.17], [-0.02, 4.33, 12.16], [-6.48, 4.32, 13.7], [-2.16, 4.32, 13.7], [-6.48, 2.16, 15.22], [-6.48, 6.48, 15.22], [0.0, 2.16, 16.75], [0.0, 6.48, 16.75], [-4.32, 4.32, 18.28], [0.0, 4.32, 18.28], [-6.48, 4.32, 19.81], [-2.16, 4.32, 19.81], [-6.48, 2.16, 21.33], [-2.16, 2.16, 21.33], [0.0, 2.16, 22.86], [0.0, 6.48, 22.86], [-4.32, 4.32, 24.39], [0.0, 4.32, 24.39], [-6.48, 4.32, 25.92], [-2.16, 4.32, 25.92], [-2.17, 6.44, 27.44], [-2.15, 2.2, 27.44], [-8.66, 2.26, 29.02], [-0.03, 6.51, 28.98], [-0.72, 0.11, 30.5], [-7.87, 4.44, 30.63], [-2.16, 4.32, 30.79], [-2.25, 0.0, 7.21], [-6.48, 2.73, 9.19], [-6.47, 5.9, 9.2], [-4.32, 6.48, 10.62], [-4.32, 2.17, 10.61], [-4.3, 4.32, 12.17], [-4.34, 0.01, 12.16], [-2.16, 0.0, 13.7], [-6.48, 0.0, 13.7], [-2.16, 6.48, 15.22], [-2.16, 2.16, 15.22], [-4.32, 6.48, 16.75], [-4.32, 2.16, 16.75], [0.0, 0.0, 18.28], [-4.32, 0.0, 18.28], [-2.16, 8.64, 19.81], [-6.48, 0.0, 19.81], [-2.16, 6.48, 21.33], [-6.48, 6.48, 21.33], [-4.32, 6.48, 22.86], [-4.32, 2.16, 22.86], [0.0, 0.0, 24.39], [-4.32, 0.0, 24.39], [-2.16, 0.0, 25.92], [-6.48, 0.0, 25.92], [-6.48, 2.1, 27.47], [-6.48, 6.54, 27.47], [-4.3, 6.38, 29.02], [-4.29, 2.13, 28.98], [-5.09, 4.2, 30.63], [-3.61, 8.53, 30.5], [-6.48, -0.0, 30.91], [-5.61, 2.59, 43.22], [-8.21, 3.46, 43.09], [-6.48, 4.32, 41.08], [-7.35, 1.73, 41.08], [-5.62, 2.59, 39.0], [-8.21, 3.45, 39.0], [-6.48, 4.32, 36.89], [-7.33, 1.72, 36.92], [-5.56, 2.57, 34.91], [-8.23, 3.43, 34.84], [-6.48, 4.32, 32.9], [-7.25, 1.71, 32.86], [-3.88, 7.77, 43.22], [-6.48, -0.0, 43.09], [-4.75, 0.86, 41.08], [-5.62, 6.91, 41.08], [-3.89, 7.78, 39.0], [-6.48, -0.0, 39.0], [-4.74, 0.86, 36.92], [-5.63, 6.92, 36.92], [-3.95, 7.86, 34.84], [-6.48, 8.64, 34.82], [-4.61, 1.17, 32.71], [-5.71, 6.93, 32.86], [-2.16, 4.32, 43.22], [-4.75, 5.18, 43.09], [-3.02, 6.05, 41.08], [-3.89, 3.45, 41.08], [-2.16, 4.32, 39.0], [-4.75, 5.18, 39.0], [-3.08, 6.11, 36.98], [-3.85, 3.46, 36.92], [-2.16, 4.32, 34.96], [-4.73, 5.21, 34.84], [-3.21, 6.24, 32.63], [-3.71, 3.56, 32.85], [-0.43, 0.86, 43.22], [-3.02, 1.73, 43.09], [-1.29, 2.59, 41.08], [-2.16, 8.64, 41.08], [-0.43, 0.86, 39.0], [-3.02, 1.73, 39.0], [-1.25, 2.53, 36.98], [-2.16, 8.64, 36.9], [-0.37, 0.78, 34.84], [-2.9, 1.75, 34.79], [-1.11, 2.4, 32.63], [-2.16, 8.64, 32.63], [-7.34, 6.04, 43.22], [-1.3, 6.91, 43.09], [-8.21, 7.78, 41.08], [-0.43, 5.18, 41.08], [-7.34, 6.05, 39.0], [-1.3, 6.91, 39.0], [-8.23, 7.77, 36.92], [-0.47, 5.18, 36.92], [-7.4, 6.07, 34.91], [-1.42, 6.89, 34.79], [-8.35, 7.47, 32.71], [-0.61, 5.08, 32.85]], "largest_force_eV_per_A": 0.043}, "notes_on_the_results": {"warnings": ["The slab of GaSb carries a field, by which its levels are put 0.26 eV higher at the interface than in its middle. The values are less sure for that.", "Alone, the slab of GaSb has states deep in its gap, as a face that isn't fully reconstructed does. Its bare levels, the dipole and the work may therefore be far from a real surface's, and so may the line-up where the crystals hardly bond.", "The joined cell has rearranged, moving an atom of Sb in GaSb by 1.2 Å, and another search could end elsewhere.", "Alone, the slab of GaSb has rearranged, moving an atom of Ga by 2.5 Å. Its bare levels are that slab's, and the work is measured against it.", "The method joins the film to the table's slab again only where under 0.5 J/m² of work is left, so this joined cell is the search's own, and may not be the lowest. A lower one would have a higher work, and could have another line-up and dipole.", "The comparison with measurements had each search's own bare slabs and joined cell, so it doesn't test a work that is found this way.", "Another pair of endings ties with the first, in this ranking or in the potential's alone, so its values could have come first."], "why_null": "Values of work_of_separation_J_per_m2 and other_endings that aren't known to be sound are left out."}, "run_times": ["structure search with the learned potential PET-MAD and D3 (124 atoms): 313 s on 16 vCPUs (AMD EPYC).", "r²SCAN+rVV10 potentials and edges of a bulk crystal in our DFT code (2 atoms): 4 s on 16 vCPUs (AMD EPYC).", "HSE06 band edges of a bulk crystal in our DFT code (2 atoms): 8 s on 16 vCPUs (AMD EPYC).", "r²SCAN+rVV10 relaxation of a slab in our DFT code, 5 runs (60 to 124 atoms): 81 to 435 s each on 16 vCPUs (AMD EPYC).", "r²SCAN+rVV10 single point of a slab in our DFT code (124 atoms): 167 s on 60 vCPUs (AMD EPYC).", "r²SCAN+rVV10 single point of a slab in our DFT code, 4 runs (60 to 124 atoms): 64 to 343 s each on 16 vCPUs (AMD EPYC, Intel Xeon).", "r²SCAN+rVV10 single point of the table's slab in our DFT code (64 atoms): 89 s on 16 vCPUs (Intel Xeon).", "HSE06 band edges of GaSb, at listed points and over the zone, in our DFT code (2 atoms): 11 s on 16 vCPUs (AMD EPYC)."]}